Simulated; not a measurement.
{"subject": "Diffusion of S in place of Al, with one Al vacancy, along the Σ5 (310)[001] symmetric tilt boundary of CuAl2 (θ phase)", "series": ["Vacancies, alone or with a guest, diffusing along the Σ5 (310)[001] symmetric tilt boundary of CuAl2 (θ phase), in which the moving element changes", "Diffusion of S in place of Al, with one Al vacancy, along grain boundaries of CuAl2 (θ phase), in which the boundary changes"], "method": "Plane-wave PAW r²SCAN, at a cutoff of 450 eV, with no spin–orbit coupling, zero-point energy, tunnelling or entropy. The periodic cell has 168 sites and one defect, 9.6 Å from its images. Its size is fixed, as are the atoms at its second boundary, 13.4 Å away. The perfect crystal's cell has 96 sites, and meshes that are about as dense. A learned potential proposed the defect's forms and the hops between them, some of several atoms at once, within about 4.5 Å of the boundary. An optimiser of ours then relaxed on r²SCAN's forces the forms that might be lowest, and the forms and saddles of the lowest routes, aiming at 0.03 eV/Å, on 4 k-points and with a Gaussian smearing of 0.25 eV. Those runs had no spin. It passed by those of the host's hops that the potential, corrected by the case's DFT results, put about 0.3 eV or more under their route's top. Hops in which atoms pass from site to site in a ring round the cell, or that take an antisite about half its width from the rest of the defect, were left out. Each relaxed hop was traced from end to end, in steps that move no atom by more than about 1 Å, so a short one may have no points but its ends and its top. No frequencies were calculated. Each energy is a single point on 23 k-points, with a search for lower electronic states, extrapolated from a smearing of 0.15 eV. There the program solves a few k-points and interpolates to the rest, and the search's trials take a coarser mesh. The other methods are such single points on r²SCAN's deciding structures, on 23 k-points, scaled to their own volume of CuAl2: PBEsol (360 eV, lengths × 1.0011) and RPBE (360 eV, lengths × 1.0199). Lengths, charges and moments are r²SCAN's. A route is a chain of hops that carries S on without end, at least partly along the named direction, and its migration barrier is its highest point over that defect's lowest form. A guest and its vacancy or extra atom travel together, within about half the cell's width, so routes on which they part are left out. Of the host's atoms only Al was sent from site to site, so forms and routes with antisites weren't sought, though any that turned up count. They could raise or lower the barrier. Each migration barrier counts from the lowest state in its own cell, so where the boundary binds the mover it can have a higher one than the crystal and still carry more.", "known_errors": "In random cases without a gap, a second search, twice as hard and on another potential, changed the easiest direction's value by 0.03 eV on average (2% of the mean value), and by over 0.1 eV in 4 of 32, and the other direction's by 0.02 eV on average (1% of the mean value), and by over 0.1 eV in 3 of 32. In tests, mostly of metals' grain boundaries, a new search in a cell of about twice the area changed the easiest direction's value by 0.15 eV on average (8% of the mean value), and by over 0.1 eV in 7 of 12, and the other direction's by 0.13 eV on average (6% of the mean value), and by over 0.1 eV in 3 of 11. One ordered boundary or interface at 0 K isn't a real one, which is more disordered and has many routes. ", "lab_check": "Too few measurements could be compared to pass or fail our migration barriers in conducting compounds. The mean error of r²SCAN was 1.56 eV for 3 loosely measured activation energies of guests in films of TiN (205% of their size, with all of ours too high). Such measurements disagree widely, and a film may have open gaps between its grains.", "clean_boundary": {"method": "r²SCAN", "crystal": "θ phase", "sigma": 5, "disorientation_deg": 36.87, "energy_J_m2": 0.273, "excess_volume_A": 0.07, "work_of_separation_J_m2": 2.49, "roomiest_hole_radius_A": 1.96, "roomiest_hole_radius_in_the_bulk_A": 1.85, "repeat_in_coincidence_cells": 1, "found_by": "A search of 829 trials on interatomic potentials, ranked by the learned PET-MAD, varied the grains' slide, the boundary's number of atoms and its repeat, at the crystal's composition. r²SCAN relaxed the lowest candidates, and this is the lowest of those that ended soundly, or the simplest that ties with it."}, "doubts": ["Some of these results are doubtful; see the notes after them."], "in_the_perfect_crystal": [{"defect": "S in place of Al, with one Al vacancy", "searched": {"PET-MAD": {"starts": 122, "forms": 43, "paths": 248}, "r²SCAN": {"forms": 5, "paths": 3, "further_tops_looked_at": 3}}, "forms": [{"form": "A", "S": {"neighbours_A": {"Al": [2.36, 2.37, 2.41], "Cu": [2.44, 2.45]}, "next_atom_beyond_those_A": 3.29, "Voronoi_volume_A3": 17.3, "from_the_nearest_Al_site_A": 1.11, "Bader_charge_e": -1.53}, "emptiest_Al_site_before_it_was_emptied": {"neighbours_A": {"Cu": [2.56, 2.56, 2.56, 2.56], "Al": [2.7, 2.85, 2.85, 3.07, 3.07, 3.07, 3.07, 3.19, 3.19, 3.19, 3.19]}, "next_atom_beyond_those_A": 4.24, "Voronoi_volume_A3": 15.6}, "nearest_atom_to_that_site_now_A": 2.43, "S_to_that_A": 2.43, "over_the_lowest_form_eV": {"r²SCAN": 0.0}}, {"form": "B", "S": {"neighbours_A": {"Al": [2.31, 2.38, 2.68], "Cu": [2.33, 2.57]}, "next_atom_beyond_those_A": 3.09, "Voronoi_volume_A3": 18.2, "from_the_nearest_Al_site_A": 1.2, "Bader_charge_e": -1.41}, "emptiest_Al_site_before_it_was_emptied": {"neighbours_A": {"Cu": [2.56, 2.56, 2.56, 2.56], "Al": [2.7, 2.85, 2.85, 3.07, 3.07, 3.07, 3.07, 3.19, 3.19, 3.19, 3.19]}, "next_atom_beyond_those_A": 4.24, "Voronoi_volume_A3": 15.6}, "nearest_atom_to_that_site_now_A": 1.96, "S_to_that_A": 1.96, "over_the_lowest_form_eV": {"r²SCAN": 0.01}}, {"form": "C", "S": {"neighbours_A": {"Al": [2.28, 2.38, 2.43], "Cu": [2.39]}, "next_atom_beyond_those_A": 2.82, "Voronoi_volume_A3": 17.0, "from_the_nearest_Al_site_A": 1.17, "Bader_charge_e": -1.6}, "emptiest_Al_site_before_it_was_emptied": {"neighbours_A": {"Cu": [2.56, 2.56, 2.56, 2.56], "Al": [2.7, 2.85, 2.85, 3.07, 3.07, 3.07, 3.07, 3.19, 3.19, 3.19, 3.19]}, "next_atom_beyond_those_A": 4.24, "Voronoi_volume_A3": 15.6}, "nearest_atom_to_that_site_now_A": 2.58, "S_to_that_A": 2.87, "over_the_lowest_form_eV": {"r²SCAN": 0.35}}], "main_hops": [{"hop": 1, "between_forms": ["B", "C"], "atoms_that_move_A": [["Al", 2.85], ["S", 0.85]], "S_at_the_top": {"neighbours_A": {"Al": [2.35, 2.36, 2.42, 2.74], "Cu": [2.47, 2.72]}, "next_atom_beyond_those_A": 3.26, "Voronoi_volume_A3": 17.1, "Bader_charge_e": -1.6}, "top_over_its_two_ends_eV": {"r²SCAN": [0.89, 0.55]}, "top_over_the_lowest_form_eV": {"r²SCAN": 0.9}}], "lowest_route_in_any_direction": {"hops_in_a_repeat": 14, "repeat_A": 4.8, "highest_hop": 1, "migration_barrier_eV": {"r²SCAN": 0.9, "PBEsol": 0.86, "RPBE": 0.8}}}], "at_the_boundary": [{"defect": "S in place of Al, with one Al vacancy", "searched": {"PET-MAD": {"starts": 696, "forms": 432, "paths": 859}, "r²SCAN": {"forms": 39, "paths": 24, "further_tops_looked_at": 11}}, "forms": [{"form": "A", "S": {"height_A": 0.0, "neighbours_A": {"Al": [2.41, 2.52, 2.53, 2.53, 2.54]}, "next_atom_beyond_those_A": 3.26, "Voronoi_volume_A3": 19.7, "from_the_nearest_Al_site_A": 1.46, "Bader_charge_e": -1.77}, "emptiest_Al_site_before_it_was_emptied": {"height_A": 0.0, "neighbours_A": {"Al": [2.66, 2.66, 2.85, 2.85, 2.99, 3.07, 3.07], "Cu": [2.83, 2.83, 2.83, 2.83]}, "next_atom_beyond_those_A": 3.35, "Voronoi_volume_A3": 17.2}, "nearest_atom_to_that_site_now_A": 1.61, "S_to_that_A": 1.61, "over_the_lowest_form_eV": {"r²SCAN": 0.0}}, {"form": "B", "S": {"height_A": 0.01, "neighbours_A": {"Al": [2.41, 2.52, 2.53, 2.53, 2.54]}, "next_atom_beyond_those_A": 3.21, "Voronoi_volume_A3": 19.7, "from_the_nearest_Al_site_A": 1.43, "Bader_charge_e": -1.77}, "emptiest_Al_site_before_it_was_emptied": {"height_A": 0.0, "neighbours_A": {"Al": [2.66, 2.66, 2.85, 2.85, 2.99, 3.07, 3.07], "Cu": [2.83, 2.83, 2.83, 2.83]}, "next_atom_beyond_those_A": 3.35, "Voronoi_volume_A3": 17.2}, "nearest_atom_to_that_site_now_A": 1.64, "S_to_that_A": 1.64, "over_the_lowest_form_eV": {"r²SCAN": 0.02}}, {"form": "C", "S": {"height_A": 0.38, "neighbours_A": {"Al": [2.27, 2.49, 2.5], "Cu": [2.48, 2.55]}, "next_atom_beyond_those_A": 3.47, "Voronoi_volume_A3": 20.1, "from_the_nearest_Al_site_A": 1.17, "Bader_charge_e": -1.46}, "emptiest_Al_site_before_it_was_emptied": {"height_A": 0.0, "neighbours_A": {"Al": [2.66, 2.66, 2.85, 2.85, 2.99, 3.07, 3.07], "Cu": [2.83, 2.83, 2.83, 2.83]}, "next_atom_beyond_those_A": 3.35, "Voronoi_volume_A3": 17.2}, "nearest_atom_to_that_site_now_A": 2.15, "S_to_that_A": 2.15, "over_the_lowest_form_eV": {"r²SCAN": 1.23}}, {"form": "D", "S": {"height_A": 3.25, "neighbours_A": {"Al": [2.29, 2.39, 2.65], "Cu": [2.37, 2.42]}, "next_atom_beyond_those_A": 3.28, "Voronoi_volume_A3": 17.3, "from_the_nearest_Al_site_A": 1.06}, "emptiest_Al_site_before_it_was_emptied": {"height_A": 1.64, "neighbours_A": {"Cu": [2.53, 2.53, 2.53, 2.53], "Al": [2.74, 3.03, 3.03, 3.08, 3.08, 3.1, 3.1, 3.14, 3.23, 3.24, 3.28]}, "next_atom_beyond_those_A": 4.21, "Voronoi_volume_A3": 16.0}, "nearest_atom_to_that_site_now_A": 1.72, "S_to_that_A": 2.18, "host_atoms_well_off_their_sites": 1, "over_the_lowest_form_eV": {"r²SCAN": 1.36}}, {"form": "E", "S": {"height_A": 3.55, "neighbours_A": {"Al": [2.33, 2.54, 2.54], "Cu": [2.47, 2.49, 2.61, 2.61]}, "next_atom_beyond_those_A": 3.33, "Voronoi_volume_A3": 17.1, "from_the_nearest_Al_site_A": 1.2}, "emptiest_Al_site_before_it_was_emptied": {"height_A": 1.64, "neighbours_A": {"Cu": [2.53, 2.53, 2.53, 2.53], "Al": [2.74, 3.03, 3.03, 3.08, 3.08, 3.1, 3.1, 3.14, 3.23, 3.24, 3.28]}, "next_atom_beyond_those_A": 4.21, "Voronoi_volume_A3": 16.0}, "nearest_atom_to_that_site_now_A": 1.72, "S_to_that_A": 2.13, "host_atoms_well_off_their_sites": 1, "over_the_lowest_form_eV": {"r²SCAN": 1.78}}, {"form": "F", "S": {"height_A": 2.54, "neighbours_A": {"Al": [2.25, 2.31, 2.36, 2.79], "Cu": [2.6, 2.92]}, "next_atom_beyond_those_A": 3.28, "Voronoi_volume_A3": 16.8, "from_the_nearest_Al_site_A": 1.34}, "emptiest_Al_site_before_it_was_emptied": {"height_A": 4.22, "neighbours_A": {"Cu": [2.55, 2.55, 2.56, 2.56], "Al": [2.7, 2.86, 2.86, 3.05, 3.05, 3.06, 3.06, 3.13, 3.13, 3.2, 3.23]}, "next_atom_beyond_those_A": 4.2, "Voronoi_volume_A3": 15.4}, "nearest_atom_to_that_site_now_A": 2.56, "S_to_that_A": 2.84, "host_atoms_well_off_their_sites": 1, "over_the_lowest_form_eV": {"r²SCAN": 2.0}}], "main_hops": [{"hop": 1, "between_forms": ["A", "one that isn't listed"], "atoms_that_move_A": [["Al", 2.89], ["S", 1.21]], "S_at_the_top": {"height_A": 0.36, "neighbours_A": {"Al": [2.23, 2.42, 2.44, 2.45]}, "next_atom_beyond_those_A": 3.13, "Voronoi_volume_A3": 18.9}, "top_over_the_lowest_form_eV": {"r²SCAN": 1.46}}, {"hop": 2, "between_forms": ["C", "B"], "atoms_that_move_A": [["Al", 2.98], ["S", 1.67]], "S_at_the_top": {"height_A": 0.37, "neighbours_A": {"Al": [2.23, 2.43, 2.43, 2.43]}, "next_atom_beyond_those_A": 3.09, "Voronoi_volume_A3": 18.8}, "top_over_its_two_ends_eV": {"r²SCAN": [0.28, 1.5]}, "top_over_the_lowest_form_eV": {"r²SCAN": 1.51}}, {"hop": 3, "between_forms": ["E", "F"], "atoms_that_move_A": [["S", 1.75]], "S_at_the_top": {"height_A": 2.7, "neighbours_A": {"Al": [2.26, 2.35, 2.62], "Cu": [2.43, 2.71]}, "next_atom_beyond_those_A": 2.9, "Voronoi_volume_A3": 17.3}, "top_over_its_two_ends_eV": {"r²SCAN": [0.41, 0.19]}, "top_over_the_lowest_form_eV": {"r²SCAN": 2.19}}, {"hop": 4, "between_forms": ["one that isn't listed", "one that isn't listed"], "atoms_that_move_A": [["Al", 2.71]], "Al_at_the_top": {"height_A": 1.82, "neighbours_A": {"Cu": [2.34, 2.38, 3.0, 3.03], "Al": [2.67, 2.84, 2.88, 2.89], "S": [2.83]}, "next_atom_beyond_those_A": 3.46, "Voronoi_volume_A3": 19.0, "Bader_charge_e": 1.21}, "top_over_the_lowest_form_eV": {"r²SCAN": 2.36}}, {"hop": 5, "between_forms": ["F", "D"], "atoms_that_move_A": [["Al", 2.84], ["S", 0.91]], "S_at_the_top": {"height_A": 2.42, "neighbours_A": {"Al": [2.27, 2.31, 2.31, 2.61], "Cu": [2.69]}, "next_atom_beyond_those_A": 3.19, "Voronoi_volume_A3": 16.6, "Bader_charge_e": -1.74}, "top_over_its_two_ends_eV": {"r²SCAN": [0.49, 1.13]}, "top_over_the_lowest_form_eV": {"r²SCAN": 2.49}}], "lowest_route_along_[001]": {"hops_in_a_repeat": 6, "repeat_A": {"[001]": 4.8, "[1-30]": 0.0}, "highest_hop": 2, "migration_barrier_eV": {"r²SCAN": 1.51, "PBEsol": 1.53, "RPBE": 1.26}}, "lowest_route_along_[1-30]": {"hops_in_a_repeat": 23, "repeat_A": {"[001]": 2.4, "[1-30]": 9.49}, "highest_hop": 5, "migration_barrier_eV": {"r²SCAN": 2.49, "PBEsol": 2.44, "RPBE": 2.09}}}], "result": {"in the perfect crystal": {"migration_barrier_eV": {"r²SCAN": 0.9, "PBEsol": 0.86, "RPBE": 0.8}}, "along [001]": {"migration_barrier_eV": {"r²SCAN": 1.51, "PBEsol": 1.53, "RPBE": 1.26}}, "along [1-30]": {"migration_barrier_eV": {"r²SCAN": 2.49, "PBEsol": 2.44, "RPBE": 2.09}}, "segregation_energy_eV_negative_if_bound": {"r²SCAN": -1.62, "PBEsol": -1.54, "RPBE": -1.41}, "easiest_top_over_the_lowest_state_in_the_perfect_crystal_eV": {"r²SCAN": -0.11, "PBEsol": -0.01, "RPBE": -0.15}, "easiest_direction_less_the_perfect_crystal_eV": {"r²SCAN": 0.61, "PBEsol": 0.67, "RPBE": 0.46}, "agreement": "The methods agree on the sign. In r²SCAN, PBEsol and RPBE the migration barrier is higher along the boundary. They span 0.21 eV, or 31% of the largest.", "with_the_segregation_energy_counted": {"about": "That difference plus the segregation energy is the change in the activation energy of the flux that this defect carries, while it's dilute and in equilibrium with the perfect crystal. A strongly bound one soon fills its sites, and then gains less. Another defect may carry more.", "easiest_direction_less_the_perfect_crystal_eV": {"r²SCAN": -1.01, "PBEsol": -0.87, "RPBE": -0.95}, "agreement": "The methods agree on the sign. In r²SCAN, PBEsol and RPBE that flux has a lower activation energy along the boundary. They span 0.14 eV, or 14% of the largest."}, "log10_rates": {"about": "The common logarithm of (kT/h) exp(−E/kT), per second, with that migration barrier as E. The prefactor is assumed, and entropies and correlation are left out, so it may be off by a few powers of ten. It's for a defect that is already there.", "at_100_C": {"easiest direction": {"r²SCAN": -7.5, "PBEsol": -7.8, "RPBE": -4.1, "spread": 3.7}, "perfect crystal": {"r²SCAN": 0.7, "PBEsol": 1.3, "RPBE": 2.1, "spread": 1.4}}, "at_400_C": {"easiest direction": {"r²SCAN": 1.8, "PBEsol": 1.7, "RPBE": 3.7, "spread": 2.0}, "perfect crystal": {"r²SCAN": 6.4, "PBEsol": 6.7, "RPBE": 7.2, "spread": 0.8}}}}, "structures": {"of": "S in place of Al, with one Al vacancy, at the boundary, relaxed in r²SCAN", "cell_A": [[9.5995, 0.0, 0.0], [-2.3999, 9.4891, 0.0], [0.0, 0.0, 26.7024]], "boundary_at_z_A": 13.35, "symbols": "Cu Cu Cu Cu Cu Cu Cu Cu Cu Cu Cu Cu Al Al Al Al Al Al Al Al Al Al Al Al Al Al Al Al Cu Cu Cu Cu Cu Cu Cu Cu Cu Cu Cu Cu Cu Cu Cu Cu Cu Cu Cu Cu Cu Cu Cu Cu Cu Cu Cu Cu Cu Cu Cu Cu Cu Cu Cu Cu Cu Cu Cu Cu Cu Cu Cu Cu Al Al Al Al Al Al Al Al Al Al Al Al Al Al Al Al Al Al Al Al Al Al Al Al Al Al Al Al Al Al Al Al Al Al Al Al Al Al Al Al Al Al Al Al Al Al Al Al Al Al Al Al Al Al Al Al Al Al Al Al Al Al Al Al Al Al Al Al Al Al Al Al Al Al Al Al Al Al Al Al Al Al Al Al Al Al Al Al Al Al Al Al Al Al S", "lowest_form_A": [[1.2, 1.06, 0.0], [3.6, 1.06, 0.0], [5.97, 4.74, 1.99], [3.63, 4.74, 1.99], [3.63, 4.74, 24.72], [5.97, 4.74, 24.72], [6.0, 1.06, 0.0], [8.4, 1.06, 0.0], [10.77, 4.74, 1.99], [8.43, 4.74, 1.99], [8.43, 4.74, 24.72], [10.77, 4.74, 24.72], [4.8, 6.38, 0.0], [4.8, 3.39, 0.0], [2.4, 5.23, 0.0], [2.4, 8.3, 0.0], [4.8, 8.8, 1.51], [2.4, 2.55, 1.64], [2.4, 2.55, 25.06], [4.8, 8.8, 25.19], [9.6, 6.38, 0.0], [9.6, 3.39, 0.0], [7.2, 5.23, 0.0], [7.2, 8.3, 0.0], [9.6, 8.8, 1.51], [7.2, 2.55, 1.64], [7.2, 2.55, 25.06], [9.6, 8.8, 25.19], [6.0, 8.56, 3.8], [3.6, 8.57, 3.8], [1.2, 2.83, 5.74], [3.6, 2.83, 5.74], [3.59, 6.67, 7.6], [5.99, 6.66, 7.64], [3.59, 0.93, 9.61], [1.2, 0.91, 9.57], [3.56, 4.83, 11.24], [1.2, 4.76, 11.32], [5.99, 8.42, 13.35], [3.58, 8.41, 13.35], [1.2, 4.76, 15.39], [3.56, 4.83, 15.46], [1.19, 0.91, 17.13], [3.58, 0.94, 17.1], [5.98, 6.66, 19.07], [3.58, 6.67, 19.11], [3.6, 2.83, 20.96], [1.2, 2.83, 20.96], [3.6, 8.57, 22.9], [6.0, 8.56, 22.91], [10.8, 8.57, 3.8], [8.4, 8.56, 3.79], [6.0, 2.83, 5.76], [8.4, 2.83, 5.75], [8.39, 6.66, 7.64], [10.78, 6.66, 7.6], [8.38, 0.93, 9.58], [5.99, 0.95, 9.63], [8.37, 4.7, 11.49], [5.98, 4.68, 11.45], [10.82, 8.28, 13.35], [8.4, 8.41, 13.35], [5.98, 4.68, 15.25], [8.36, 4.7, 15.22], [5.99, 0.95, 17.07], [8.38, 0.93, 17.13], [10.78, 6.66, 19.11], [8.38, 6.66, 19.07], [8.39, 2.83, 20.96], [6.0, 2.83, 20.95], [8.4, 8.56, 22.91], [10.8, 8.57, 22.91], [4.8, 0.73, 2.24], [2.4, 6.95, 2.28], [4.8, 3.12, 3.53], [4.8, 6.3, 3.62], [2.4, 1.31, 4.08], [2.4, 4.5, 4.22], [2.39, 6.94, 5.37], [4.8, 0.59, 5.49], [4.8, 5.08, 6.01], [4.8, 8.3, 6.06], [2.4, 1.21, 7.33], [2.39, 4.41, 7.35], [2.39, 8.9, 7.94], [4.8, 2.55, 7.99], [4.8, 5.0, 9.12], [4.78, 8.2, 9.26], [2.4, 3.19, 9.74], [2.37, 6.42, 9.8], [4.76, 2.52, 11.15], [2.42, 8.74, 11.15], [4.81, 6.94, 11.71], [2.42, 0.47, 11.78], [2.33, 5.99, 13.35], [4.5, 4.3, 13.35], [2.42, 0.46, 14.92], [4.81, 6.94, 15.0], [2.42, 8.74, 15.56], [4.76, 2.52, 15.56], [2.36, 6.41, 16.91], [2.39, 3.19, 16.97], [4.78, 8.2, 17.44], [4.8, 5.0, 17.58], [4.79, 2.55, 18.71], [2.38, 8.9, 18.76], [2.39, 4.41, 19.36], [2.4, 1.21, 19.38], [4.8, 8.3, 20.64], [4.79, 5.08, 20.69], [4.8, 0.59, 21.21], [2.39, 6.94, 21.33], [2.4, 4.49, 22.48], [2.4, 1.31, 22.62], [4.8, 6.3, 23.08], [4.8, 3.12, 23.17], [2.4, 6.95, 24.42], [4.8, 0.73, 24.46], [9.6, 0.73, 2.25], [7.2, 6.95, 2.28], [9.6, 3.12, 3.52], [9.6, 6.3, 3.62], [7.2, 1.31, 4.09], [7.2, 4.5, 4.22], [7.19, 6.94, 5.39], [9.6, 0.6, 5.47], [9.59, 5.08, 6.01], [9.59, 8.3, 6.06], [7.19, 1.2, 7.33], [7.2, 4.41, 7.38], [7.19, 8.9, 7.89], [9.6, 2.55, 7.98], [9.57, 4.99, 9.15], [9.59, 8.17, 9.28], [7.2, 3.2, 9.78], [7.18, 6.31, 9.88], [9.6, 2.52, 11.05], [7.15, 8.73, 11.09], [9.57, 6.9, 11.7], [7.17, 0.7, 11.9], [7.16, 3.22, 13.35], [7.18, 6.11, 13.35], [9.88, 3.9, 13.35], [9.59, 1.12, 13.35], [7.17, 0.7, 14.8], [9.56, 6.89, 15.01], [7.14, 8.73, 15.61], [9.59, 2.53, 15.66], [7.18, 6.3, 16.83], [7.2, 3.2, 16.93], [9.59, 8.17, 17.42], [9.57, 4.99, 17.55], [9.6, 2.55, 18.72], [7.19, 8.9, 18.82], [7.2, 4.41, 19.33], [7.19, 1.2, 19.38], [9.59, 8.3, 20.64], [9.58, 5.07, 20.7], [9.6, 0.59, 21.23], [7.19, 6.94, 21.31], [7.2, 4.5, 22.48], [7.2, 1.31, 22.61], [9.6, 6.3, 23.08], [9.6, 3.12, 23.18], [7.2, 6.95, 24.43], [9.6, 0.73, 24.45], [3.62, 2.06, 13.35]], "top_of_the_easiest_route_A": [[1.2, 1.06, 0.0], [3.6, 1.06, 0.0], [5.97, 4.74, 1.99], [3.63, 4.74, 1.99], [3.63, 4.74, 24.72], [5.97, 4.74, 24.72], [6.0, 1.06, 0.0], [8.4, 1.06, 0.0], [10.77, 4.74, 1.99], [8.43, 4.74, 1.99], [8.43, 4.74, 24.72], [10.77, 4.74, 24.72], [4.8, 6.38, 0.0], [4.8, 3.39, 0.0], [2.4, 5.23, 0.0], [2.4, 8.3, 0.0], [4.8, 8.8, 1.51], [2.4, 2.55, 1.64], [2.4, 2.55, 25.06], [4.8, 8.8, 25.19], [9.6, 6.38, 0.0], [9.6, 3.39, 0.0], [7.2, 5.23, 0.0], [7.2, 8.3, 0.0], [9.6, 8.8, 1.51], [7.2, 2.55, 1.64], [7.2, 2.55, 25.06], [9.6, 8.8, 25.19], [5.98, 8.56, 3.78], [3.59, 8.56, 3.78], [1.16, 2.82, 5.75], [3.56, 2.82, 5.72], [3.54, 6.66, 7.59], [5.93, 6.65, 7.6], [3.53, 0.93, 9.52], [1.12, 0.88, 9.72], [3.55, 4.77, 11.33], [1.19, 4.85, 11.25], [6.07, 8.51, 13.27], [3.62, 8.4, 13.34], [1.24, 4.85, 15.48], [3.6, 4.8, 15.41], [1.21, 0.92, 17.14], [3.6, 0.93, 17.15], [6.0, 6.67, 19.08], [3.62, 6.67, 19.12], [3.61, 2.83, 20.97], [1.21, 2.84, 20.98], [3.61, 8.57, 22.92], [6.0, 8.57, 22.91], [10.78, 8.57, 3.78], [8.38, 8.56, 3.8], [5.96, 2.83, 5.72], [8.36, 2.83, 5.74], [8.35, 6.65, 7.6], [10.75, 6.66, 7.6], [8.31, 0.88, 9.53], [5.94, 0.92, 9.56], [8.34, 4.74, 11.44], [5.97, 4.66, 11.49], [10.82, 8.39, 13.4], [8.42, 8.22, 13.42], [6.02, 4.72, 15.24], [8.41, 4.68, 15.3], [6.03, 0.94, 17.15], [8.41, 0.94, 17.08], [10.81, 6.67, 19.13], [8.4, 6.66, 19.1], [8.4, 2.83, 20.96], [6.01, 2.83, 20.97], [8.41, 8.57, 22.92], [10.8, 8.57, 22.92], [4.8, 0.73, 2.24], [2.39, 6.95, 2.27], [4.78, 3.11, 3.51], [4.79, 6.3, 3.61], [2.36, 1.31, 4.08], [2.38, 4.49, 4.22], [2.36, 6.94, 5.36], [4.78, 0.6, 5.45], [4.75, 5.07, 6.0], [4.76, 8.28, 6.04], [2.33, 1.2, 7.34], [2.37, 4.4, 7.35], [2.34, 8.9, 7.87], [4.73, 2.54, 7.95], [4.71, 4.97, 9.12], [4.7, 8.16, 9.26], [2.39, 3.17, 9.74], [2.38, 6.45, 9.82], [4.71, 2.49, 11.07], [2.27, 8.86, 11.15], [4.78, 6.9, 11.72], [2.46, 6.03, 13.37], [4.5, 3.91, 13.37], [4.82, 1.12, 13.38], [2.41, 0.44, 14.96], [4.86, 6.94, 14.95], [2.48, 8.76, 15.61], [4.82, 2.54, 15.68], [2.43, 6.41, 16.94], [2.42, 3.2, 17.01], [4.82, 8.19, 17.41], [4.83, 5.0, 17.57], [4.81, 2.56, 18.74], [2.42, 8.9, 18.81], [2.41, 4.42, 19.38], [2.4, 1.2, 19.4], [4.81, 8.3, 20.65], [4.82, 5.08, 20.7], [4.81, 0.6, 21.24], [2.41, 6.95, 21.34], [2.4, 4.5, 22.49], [2.41, 1.31, 22.63], [4.81, 6.31, 23.08], [4.81, 3.12, 23.18], [2.4, 6.95, 24.43], [4.8, 0.73, 24.46], [9.6, 0.73, 2.25], [7.19, 6.95, 2.27], [9.58, 3.12, 3.53], [9.59, 6.3, 3.61], [7.18, 1.3, 4.08], [7.18, 4.5, 4.21], [7.16, 6.92, 5.37], [9.56, 0.59, 5.47], [9.56, 5.07, 5.99], [9.56, 8.3, 6.05], [7.13, 1.19, 7.28], [7.14, 4.4, 7.34], [7.14, 8.88, 7.89], [9.55, 2.51, 7.96], [9.58, 5.0, 9.09], [9.55, 8.2, 9.26], [7.05, 3.18, 9.72], [7.13, 6.09, 9.73], [9.48, 2.74, 10.76], [7.06, 8.38, 10.88], [9.62, 6.98, 11.69], [7.26, 0.74, 11.87], [7.22, 3.23, 13.39], [7.17, 6.08, 13.36], [9.81, 4.35, 13.35], [10.35, 0.77, 12.3], [7.23, 0.71, 14.8], [9.62, 6.92, 15.09], [7.17, 8.72, 15.58], [9.64, 2.56, 15.65], [7.21, 6.34, 16.85], [7.19, 3.2, 16.96], [9.6, 8.2, 17.5], [9.59, 5.0, 17.61], [9.62, 2.55, 18.73], [7.2, 8.9, 18.81], [7.2, 4.42, 19.35], [7.21, 1.2, 19.39], [9.6, 8.3, 20.66], [9.6, 5.08, 20.72], [9.61, 0.6, 21.23], [7.2, 6.93, 21.33], [7.21, 4.5, 22.49], [7.21, 1.31, 22.62], [9.6, 6.31, 23.1], [9.6, 3.12, 23.18], [7.2, 6.95, 24.43], [9.6, 0.73, 24.46], [1.49, 2.32, 13.72]]}, "notes_on_the_results": {"doubts": ["For S in place of Al, with one Al vacancy, at the boundary: its route along [1-30] passes a form with an atom on another element's site, and such routes weren't sought systematically."]}, "run_times": ["search for forms and paths on the learned potential PET-MAD (167 atoms): 10,262 s on 16 vCPUs (AMD EPYC).", "r²SCAN relaxations of forms, paths and saddles in the DFT code, 76 runs (95 to 167 atoms): 105 to 2,148 s each on 8 vCPUs (AMD EPYC, Intel Xeon).", "search for forms and paths on the learned potential PET-MAD, 15 runs (95 to 167 atoms): 3 to 1,179 s each on 8 vCPUs (AMD EPYC, Intel Xeon).", "r²SCAN single point, with a search for lower electronic states, in the DFT code, 11 runs (167 atoms): 702 to 1,696 s each on 16 vCPUs (AMD EPYC 9755, Intel Xeon 6975P-C, Intel Xeon Platinum 8259CL).", "PBEsol stresses of the perfect crystal, for its lattice, in the DFT code (6 atoms): 51 s on 16 vCPUs (AMD EPYC).", "PBEsol single point, with a search for lower electronic states, in the DFT code, 6 runs (167 to 168 atoms): 17 to 25 s each on one H100.", "RPBE stresses of the perfect crystal, for its lattice, in the DFT code (6 atoms): 49 s on 16 vCPUs (AMD EPYC).", "RPBE single point, with a search for lower electronic states, in the DFT code, 6 runs (167 to 168 atoms): 19 to 27 s each on one H100.", "r²SCAN single point, with a search for lower electronic states, in the DFT code (168 atoms): 29 s on one H100.", "r²SCAN single point, with a search for lower electronic states, in the DFT code, 5 runs (95 to 96 atoms): 247 to 838 s each on 8 vCPUs (AMD EPYC, AMD EPYC 9755, Intel Xeon).", "PBEsol single point, with a search for lower electronic states, in the DFT code, 4 runs (95 to 96 atoms): 120 to 227 s each on 8 vCPUs (AMD EPYC, AMD EPYC 9755).", "RPBE single point, with a search for lower electronic states, in the DFT code, 4 runs (95 to 96 atoms): 129 to 284 s each on 8 vCPUs (AMD EPYC, Intel Xeon)."]}